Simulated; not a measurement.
{"property": "local vibrational modes of a defect", "host": "anatase TiO₂", "formula": "TiO2", "defect": "Y on a site of Ti paired with an interstitial H", "symbol": "Y_Ti–H_i", "charge": "0", "space_group_of_the_host": "I4_1/amd", "series": ["Local modes of an interstitial H paired with another defect, in anatase TiO₂", "Local modes of Y_Ti–H_i in anatase TiO₂, by charge", "Local modes of Y_Ti–H_i(0) across hosts"], "method": "Every value is calculated by DFT, and not measured, in the plane-wave PAW program VASP 6.6.1, and is in the meta-GGA r²SCAN unless it's under another method's name. The cell has 72 sites, on the lattice of r²SCAN in our DFT code, with one mean-value k-point, a cutoff of 500 eV and the PAW files H_GW, O_GW_new, Ti_sv_GW and Y_sv. Each run began with a rough one in PBEsol. The form and spin that it starts from were the lowest at this charge in HSE06, in a search of many sites, shapes and spins in our DFT code, on an earlier build, in which this charge is stable for some Fermi levels. That leaves out states whose carrier spreads into the host's bands. Such a search misses a lower form in about 4% of cases. r²SCAN relaxed that start, and moved the light atom (H#1) by ±0.02 Å along three axes. The other force constants began as the perfect supercell's in r²SCAN, with guessed springs for new bonds. Those that a local mode needs were then calculated, by further moves along it, until at least 95% of it lay along calculated moves. That analysis is by our own code. To compare methods, the screened hybrid HSE06 and the GGAs PBEsol and RPBE were each set to relax the defect in that cell, and to move it there along the highest of those modes, up to three (only the highest of a degenerate set), allowing for a small change in their shape. All keep that one lattice. Each method's own would change its values. A stretch's anharmonic levels solve Schrödinger's equation on r²SCAN's curve along that mode alone. That leaves out its coupling to bends, rotation and the neighbours' own motion, which matters most for H between two atoms or in a strong hydrogen bond. There is no dispersion term, spin–orbit coupling, temperature or zero-point expansion of the lattice.", "lab_check": "For modes of H, r²SCAN passed a check against 43 measured lines, mostly stretches, in Si, Ge, III–V and II–VI compounds and oxides. Taking the anharmonic fundamental where one is given, it was 3.3% off on average and 12% at worst, and its changes between defects in one host were 15% off, with the right sign in all 61 that were over 3%. Ten of those stretches have only a harmonic value, which was 5% too high on average. With the same anharmonic shifts, HSE06 was about 4% off (mostly too high), PBEsol 6% (mostly too low) and RPBE 3%. Over both H and heavier atoms, 45 isotope shifts were 4.6% off. Most of the measured lines were read in abstracts, reviews and tables, and no mode in a gap of the host's bands was among them.", "known_error": "In 95 defects in oxides, nitrides and other crystals with wide gaps, a cell of about twice this size changed local modes by 0.5% on average and 2.6% at most, but for one that relaxed otherwise. A 2×2×2 k-mesh changed those of about 120 defects by 0.2% on average and 3% at most. Harder PAW files at 950 eV changed 115 defects' modes by 0.5% on average and 7% at most. Moving every atom changed three defects' by at most 0.2%. A mode near a band's edge can count as local in one cell and not in another, and one can be missed if it's weakly localised, above all in a gap, or if it lies mostly on a displaced neighbour. Under 1,000 cm⁻¹ HSE06's values, which come from its forces, are now and then rough. ", "definitions": "A local mode here lies outside the perfect crystal's phonon bands (over 1% above their top, or in a gap and 2.5% clear of them), and has at least 30% of its kinetic energy on the light atoms and their neighbours. The defect's other atoms may have modes of their own, which are given apart, and only where they were calculated and lie over 2% above the bands. The point group is that of the atoms within about 3 Å of the defect, to 0.05 Å. Modes that it makes degenerate are given as one, at their mean, since the cell's shape and its k-points can split them, and can lower the point group too. Wavenumbers are harmonic unless they're called anharmonic, and are for each element's commonest isotope. Whether a mode shows in infrared absorption or Raman scattering isn't calculated. A light atom's force constants and own wavenumbers are with every other atom held, along its three principal axes, and aren't lines of a spectrum. Its quartiles are those of the wavenumbers among which its kinetic energy along that axis is shared once all atoms move. Inside the host's bands these are rough, since they rest mostly on the perfect crystal's force constants, and are no sharp lines. A small v is a vacancy.", "structure_in_r²SCAN": {"shape": "One H lies between the sites, with 1 O at 0.97 Å. One Y lies on a 6-fold site of Ti, with 6 O at 2.12 to 2.29 Å. Those two atoms are 2.77 Å apart.", "point_group": "C1, but within 0.15 Å of Cs", "atoms_Å": {"H#1": "0.000 0.000 0.000", "O#2": "-0.015 -0.946 -0.221", "Y#3": "-0.013 -1.202 -2.492", "O#4": "1.938 0.669 0.277"}, "largest_force_left_eV/Å": 0.009}, "electrons_in_r²SCAN": {"net_spin_μB": 0, "least_gap_within_one_spin_at_the_k_point_eV": 3.1, "energies_of_other_net_spins_above_it_unrelaxed_eV": {"2 μB": 3.08}}, "top_of_the_host's_phonon_bands_in_r²SCAN": "886 cm⁻¹, from the force constants of a perfect cell of 162 sites. Those lack the long-range field of the longest longitudinal optical waves, which may lie higher, or in a gap. Without that field a gap among the optical bands can also close, and a mode in it then isn't listed.", "local_modes": [{"r²SCAN_wavenumber_cm⁻¹": 3635, "degeneracy": 1, "lies": "310% above the host's phonon bands", "motion": "It mainly stretches O#2–H#1.", "shares_of_its_kinetic_energy": {"H#1": 0.94, "O#2": 0.06}, "moves_for_a_longest_of_1": {"H#1": "0.01 0.97 0.24", "O#2": "0.00 -0.06 -0.01"}, "changes_of_bonds_with_those_moves": {"H#1–O#2": 1.06}, "direction_of_H#1's_move": "76° from the c axis", "isotopes_in_r²SCAN": [{"change": "D in place of H at H#1", "wavenumber_cm⁻¹": 2643, "shift_cm⁻¹": -992.0, "ratio_of_H's_to_D's": 1.375}, {"change": "¹⁸O in place of ¹⁶O at O#2", "wavenumber_cm⁻¹": 3624, "shift_cm⁻¹": -11.4}], "anharmonic_in_r²SCAN": {"fundamental_cm⁻¹": 3463, "change_from_the_harmonic_%": -4.7, "first_overtone_cm⁻¹": 6749, "fundamental_with_D_cm⁻¹": 2553, "ratio_of_H's_to_D's": 1.357, "change_in_O#2–H#1_in_Å_and_energy_in_eV": ["-0.252 2.904", "-0.126 0.499", "0.000 0.000", "0.126 0.275", "0.252 0.844", "0.378 1.480", "0.503 2.076"]}, "by_method_cm⁻¹": {"r²SCAN": 3635, "HSE06": 3701, "PBEsol": 3470, "RPBE": 3562}, "methods'_range_as_%_of_their_mean": 6.4}, {"r²SCAN_wavenumber_cm⁻¹": 944, "degeneracy": 1, "lies": "7% above the host's phonon bands", "motion": "H#1 moves across its bond to O#2: a bend, or wag.", "shares_of_its_kinetic_energy": {"H#1": 0.79, "O#2": 0.04}, "moves_for_a_longest_of_1": {"H#1": "1.00 -0.01 0.00", "O#2": "-0.06 0.00 0.00"}, "direction_of_H#1's_move": "90° from the c axis", "isotopes_in_r²SCAN": [{"change": "D in place of H at H#1", "no_value": "It then mixes with other modes, or no longer counts as local."}, {"change": "¹⁸O in place of ¹⁶O at O#2", "wavenumber_cm⁻¹": 942, "shift_cm⁻¹": -2.0}], "by_method_cm⁻¹": {"r²SCAN": 944, "HSE06": 962, "PBEsol": 877, "RPBE": 914}, "methods'_range_as_%_of_their_mean": 9.2}], "light_atoms_in_r²SCAN": [{"atom": "H#1", "neighbours_Å": {"O#2": 0.972}, "nearest_N_O_or_F_that_it_faces": "O#4, at 2.07 Å from it and 2.58 Å from O#2, with an angle of 111° at the H", "principal_axes": [{"axis": "-0.01 -0.97 -0.24", "force_constant_eV/Å²": 46.2, "own_wavenumber_cm⁻¹": 3532, "quartiles_cm⁻¹": [3630, 3630, 3630]}, {"axis": "-1.00 0.01 0.00", "force_constant_eV/Å²": 3.02, "own_wavenumber_cm⁻¹": 902, "quartiles_cm⁻¹": [940, 940, 940]}, {"axis": "0.00 -0.24 0.97", "force_constant_eV/Å²": 1.58, "own_wavenumber_cm⁻¹": 653, "quartiles_cm⁻¹": [680, 680, 680]}], "harmonic_zero_point_energy_saved_by_D_meV": 90}], "bonds_by_method_Å": {"H#1–O#2": {"r²SCAN": 0.972, "HSE06": 0.968, "PBEsol": 0.986, "RPBE": 0.977}, "H#1···O#4": {"r²SCAN": 2.069, "HSE06": 2.068, "PBEsol": 2.042, "RPBE": 2.107}}, "host_crystal": {"primitive_cell_Å": ["-3.7775 0.0000 0.0000", "0.0000 -3.7775 0.0000", "1.8888 1.8888 4.7904"], "supercell_matrices": {"72 sites": [[-1, -1, -2], [-2, 2, 0], [3, 1, 1]]}}, "run_times": ["r²SCAN relaxation, force constants and local modes, in VASP, in the small cell (73 atoms): 4,721 s on 16 vCPUs (AMD EPYC).", "HSE06 relaxation and displacements, in VASP, in the small cell (73 atoms): 3,982 s on 32 vCPUs (AMD EPYC).", "PBEsol relaxation and displacements, in VASP, in the small cell (73 atoms): 710 s on 16 vCPUs (AMD EPYC).", "RPBE relaxation and displacements, in VASP, in the small cell (73 atoms): 960 s on 16 vCPUs (AMD EPYC).", "r²SCAN single point at another spin, in VASP, in the small cell (73 atoms): 383 s on 16 vCPUs (Intel Xeon)."]}